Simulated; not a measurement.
{"material": "Immm V₃B₄(001) on Fm-3m SnF₃(100)", "family": "metals on semiconductors and insulators", "design": {"substrate": "SnF3", "film": "V3B4", "fit": 1}, "method": "One abrupt interface between two stoichiometric slabs in vacuum, at 0 K, with the film strained to the substrate. Each crystal was relaxed beforehand in r²SCAN+rVV10 in VASP. The learned potential PET-MAD ranked its faces and endings, and with D3 chose the arrangement, and but for a ferromagnet set the film's thinning and inner displacements and each slab's far face, which DFT holds as they are. r²SCAN+rVV10 in our DFT code (PAW, 480 eV, dipole correction) relaxed up to 6 Å on each side of the interface, and the same atoms of each slab alone, for up to three pairs of endings. The values are those of the pair with the highest work of separation less what its two cuts cost in the potential. Band edges are those of the unstrained bulk crystals in HSE06, plus any spin–orbit shift from r²SCAN in VASP, lined up by the atoms' potentials in each slab's middle, and followed to the interface along any field there.", "check_against_measurements": {"summary": "The barriers were compared with published measurements on 249 pairs, whatever face was measured and with a pair's two barriers related by its measured gap, and were 0.45 eV off for electrons and 0.53 for holes (root mean square), with the largest misses on wide gaps. Their differences between two substrates under one metal beat predicting none, though for electrons only narrowly without the gaps of over 5 eV, but those between two metals on one substrate didn't: they were 0.44 eV off against 0.38, though 70% of those measured at 0.2 eV or more had the right sign. The works were compared with those of 62 pairs, mostly from liquid drops on ceramics or glass and then raised by 28% (the median by which the solid metals' calculated surface energies exceed their liquids' measured surface tensions), and were 0.76 J/m² too high on average, most of all on nitrides, SiC and diamond, and their differences were worse than predicting none (1.04 against 0.54 J/m²). The dipole is unchecked. Where two metals' barriers were calculated to differ by 0.65 eV or more, the measured difference was typically a third of that, so a ranking of metals is the calculation's, and may not hold in real contacts. The 25 electron barriers that were calculated at 0.6 eV or less, with 1.5 eV or more for holes, were 0.5 eV too low on average. About a fifth of the library was added after this comparison: most of its magnets, ordered alloys and semimetals, every crystal of over 24 atoms, and those with Pr, Nd or a noble gas. Eleven electron barriers with those metals, seven of them Cr's, were then 0.77 eV off, or 0.43 without Cr on BN, which was 2.2 eV too low. Three more were stopped unfinished.", "properties": {"electron barrier": {"bar": "missed, with an error in a change of substrate of 0.63 eV, against a bar of 0.40 and 1.31 for predicting no change", "least_change_taken_as_resolved": "0.65 eV"}, "hole barrier": {"bar": "missed, with an error in a change of substrate of 0.80 eV, against a bar of 0.40 and 1.71 for predicting no change", "least_change_taken_as_resolved": "0.8 eV"}}, "failed": {"a barrier's change between two metals on one substrate": "an error of 0.44 eV, against a bar of 0.40 and 0.38 for predicting no change", "work of separation": "an error in a change of 1.04 J/m², against a bar of 0.45 and 0.54 for predicting no change"}}, "warnings": ["Nothing tests whether the two crystals would react, or whether this interface could be grown. Other faces, endings or oxygen contents can give very different values."], "caution": "Some of these results are doubtful; see the notes after them.", "substrate": {"formula": "SnF3", "space_group": "Fm-3m", "lattice_lengths_A": [8.683, 8.683, 8.683], "face": "(100)", "cells_in_the_ending": 1, "outer_planes_before_relaxing": "F, Sn₂F₄ at 2.0 Å", "hse06_gap_eV": 3.97, "spin_orbit_coupling_included": true, "bare_ionisation_energy_eV": 8.16, "bare_electron_affinity_eV": 4.19}, "film": {"formula": "V3B4", "space_group": "Immm", "lattice_lengths_A": [2.967, 3.022, 13.148], "face": "(001)", "cells_in_the_ending": 1, "outer_planes_before_relaxing": "V, B at 0.7 Å, B at 1.6 Å, V at 2.5 Å", "bare_work_function_eV": 3.91}, "fit": "4 cells of V₃B₄(001) on 1 of SnF₃(100), with [010] along [011], in 37.7 Å² and 96 atoms; the film is strained by +3.5% and +1.6% in the plane and −0.7% along its normal", "values": {"electron_barrier_eV": 0.35, "hole_barrier_eV": 3.62, "work_of_separation_J_per_m2": 2.25, "shortest_distance_across_A": 1.9, "interface_dipole_eV": -0.63}, "standard_errors": {}, "definitions": {"electron_barrier_eV": "The substrate's conduction edge less the Fermi level.", "hole_barrier_eV": "The Fermi level less the substrate's valence edge.", "work_of_separation_J_per_m2": "The energy to part the interface into two relaxed slabs, with the film still strained.", "shortest_distance_across_A": "The shortest distance between an atom of the substrate and one of the film.", "interface_dipole_eV": "How far joining raises the film's levels against the substrate's, from where a common vacuum level puts them."}, "search": ["the learned potential PET-MAD, with D3's dispersion, relaxed 32 placings, and has a work of separation of 2.37 J/m² for this one", "SnF₃ ends, before relaxing and in one cell of its face, in F, Sn₂F₄ at 2.0 Å", "V₃B₄ ends, before relaxing and in one cell of its face, in V, B at 0.7 Å, B at 1.6 Å, V at 2.5 Å"], "other_endings": [], "bonding": "shortest distance across 1.90 Å (V–F, the film's atom first); contacts within 1.17 times their covalent radii and 0.7 Å of both atoms' shortest: V–F 10.6 per nm² at 1.90–2.25 Å, V–Sn 2.7 per nm² at 2.81 Å", "structure": {"cell_A": [[6.14, 0.0, 0.0], [0.0, 6.14, 0.0], [0.0, 0.0, 46.08]], "symbols": "F Sn Sn F F F F F F Sn Sn F F F F F F Sn Sn F F F F F F Sn Sn F F F F F F Sn Sn F F F F F V B B V B B V V B B V B B V V B B V B B V V B B V B B V V B B V B B V V B B V B B V V B B V B B V V B B V B B V", "substrate_atoms": 40, "positions_from_the_learned_potential_A": [[6.09, 0.2, 6.92], [6.13, 5.79, 8.75], [3.08, 2.63, 8.6], [4.72, 1.02, 9.25], [1.42, 4.4, 8.54], [4.71, 4.39, 8.57], [1.4, 1.03, 9.21], [0.01, 5.29, 10.67], [3.07, 3.05, 10.74], [3.07, 3.07, 12.77], [6.14, 0.0, 12.77], [1.67, 4.47, 12.77], [4.47, 1.67, 12.77], [1.67, 1.67, 12.77], [4.47, 4.47, 12.77], [3.07, 3.07, 14.75], [6.14, 0.0, 15.13], [0.0, 0.0, 17.11], [3.07, 3.07, 17.11], [4.74, 1.4, 17.11], [1.4, 4.74, 17.11], [4.74, 4.74, 17.11], [1.4, 1.4, 17.11], [0.0, 0.0, 19.1], [3.07, 3.07, 19.47], [3.07, 3.07, 21.45], [0.0, 0.0, 21.45], [1.67, 4.47, 21.45], [4.47, 1.67, 21.45], [1.67, 1.67, 21.45], [4.47, 4.47, 21.45], [3.06, 3.05, 23.4], [4.78, 5.24, 24.14], [3.03, 0.5, 24.31], [6.1, 4.19, 25.31], [0.01, 2.63, 24.14], [3.01, 5.33, 26.05], [1.24, 5.27, 24.13], [3.01, 1.91, 26.05], [6.07, 0.64, 26.41], [1.47, 3.58, 39.16], [6.07, 2.04, 38.66], [6.07, 3.58, 37.71], [1.47, 2.05, 36.82], [6.07, 3.58, 35.98], [6.08, 2.05, 35.06], [1.47, 0.51, 34.4], [3.01, 2.05, 32.76], [1.47, 0.51, 32.11], [1.47, 2.05, 31.2], [6.08, 3.58, 30.33], [1.47, 2.06, 29.46], [1.53, 0.51, 28.63], [6.08, 1.91, 27.92], [4.54, 3.58, 39.16], [3.0, 2.04, 38.66], [3.0, 3.58, 37.71], [4.54, 2.05, 36.82], [3.0, 3.58, 35.98], [3.01, 2.05, 35.06], [4.54, 0.51, 34.4], [6.08, 2.05, 32.76], [4.54, 0.51, 32.11], [4.54, 2.05, 31.19], [3.01, 3.58, 30.32], [4.55, 2.06, 29.46], [4.49, 0.51, 28.63], [3.01, 2.04, 27.93], [1.47, 0.51, 39.16], [6.07, 5.11, 38.66], [6.07, 0.51, 37.71], [1.47, 5.12, 36.82], [6.07, 0.51, 35.98], [6.08, 5.12, 35.06], [1.47, 3.58, 34.4], [3.01, 5.12, 32.76], [1.47, 3.58, 32.11], [1.47, 5.11, 31.19], [6.08, 0.51, 30.35], [1.46, 5.1, 29.46], [1.46, 3.58, 28.53], [6.08, 5.22, 27.87], [4.54, 0.51, 39.16], [3.0, 5.11, 38.66], [3.0, 0.51, 37.71], [4.54, 5.12, 36.82], [3.0, 0.51, 35.98], [3.01, 5.12, 35.06], [4.54, 3.58, 34.4], [6.08, 5.12, 32.76], [4.54, 3.58, 32.11], [4.55, 5.11, 31.19], [3.01, 0.51, 30.35], [4.55, 5.1, 29.46], [4.55, 3.58, 28.52], [3.01, 5.13, 27.93]], "relaxed_positions_A": [[6.09, 0.2, 6.92], [6.13, 5.79, 8.75], [3.08, 2.63, 8.6], [4.72, 1.02, 9.25], [1.42, 4.4, 8.54], [4.71, 4.39, 8.57], [1.4, 1.03, 9.21], [0.01, 5.29, 10.67], [3.07, 3.05, 10.74], [3.07, 3.07, 12.77], [6.14, 0.0, 12.77], [1.67, 4.47, 12.77], [4.47, 1.67, 12.77], [1.67, 1.67, 12.77], [4.47, 4.47, 12.77], [3.07, 3.07, 14.75], [6.14, 0.0, 15.13], [0.0, 0.0, 17.11], [3.07, 3.07, 17.11], [4.74, 1.4, 17.11], [1.4, 4.74, 17.11], [4.74, 4.74, 17.11], [1.4, 1.4, 17.11], [0.0, 0.0, 19.1], [3.07, 3.07, 19.47], [3.07, 3.07, 21.45], [0.0, 0.0, 21.45], [1.67, 4.47, 21.45], [4.47, 1.67, 21.45], [1.67, 1.67, 21.45], [4.47, 4.47, 21.45], [3.06, 3.09, 23.39], [4.82, 5.29, 24.07], [3.04, 0.49, 24.33], [6.11, 4.21, 25.26], [-0.0, 2.72, 24.01], [3.02, 5.27, 26.01], [1.24, 5.31, 24.06], [3.0, 1.93, 26.05], [6.07, 0.74, 26.33], [1.47, 3.56, 39.18], [6.08, 2.02, 38.68], [6.08, 3.56, 37.72], [1.47, 2.02, 36.84], [6.08, 3.56, 36.0], [6.08, 2.02, 35.08], [1.47, 0.49, 34.42], [3.01, 2.02, 32.78], [1.47, 0.49, 32.12], [1.47, 2.03, 31.21], [6.08, 3.56, 30.34], [1.47, 2.03, 29.46], [1.54, 0.48, 28.63], [6.08, 1.85, 27.93], [4.54, 3.56, 39.18], [3.01, 2.02, 38.68], [3.01, 3.56, 37.72], [4.54, 2.02, 36.84], [3.01, 3.56, 36.0], [3.01, 2.02, 35.08], [4.54, 0.49, 34.42], [6.08, 2.02, 32.78], [4.55, 0.49, 32.12], [4.55, 2.03, 31.21], [3.01, 3.56, 30.35], [4.55, 2.03, 29.46], [4.48, 0.48, 28.63], [3.01, 2.03, 27.94], [1.47, 0.49, 39.18], [6.08, 5.09, 38.68], [6.08, 0.49, 37.72], [1.47, 5.09, 36.84], [6.08, 0.49, 36.0], [6.08, 5.09, 35.08], [1.47, 3.56, 34.42], [3.01, 5.09, 32.78], [1.47, 3.56, 32.12], [1.47, 5.09, 31.2], [6.08, 0.5, 30.36], [1.46, 5.08, 29.44], [1.47, 3.55, 28.56], [6.08, 5.24, 27.87], [4.54, 0.49, 39.18], [3.01, 5.09, 38.68], [3.01, 0.49, 37.72], [4.54, 5.09, 36.84], [3.01, 0.49, 36.0], [3.01, 5.09, 35.08], [4.54, 3.56, 34.42], [6.08, 5.09, 32.78], [4.55, 3.56, 32.12], [4.55, 5.09, 31.2], [3.01, 0.49, 30.36], [4.56, 5.08, 29.44], [4.55, 3.55, 28.56], [3.01, 5.08, 27.93]], "largest_force_eV_per_A": 0.048}, "notes_on_the_results": {"known_limit": "The crystals have begun to react or mix, which the values include, where atoms have lost at least half of their shortest bonds to their own crystal and are bonded to the other: 1 F of SnF₃ (from Sn to V). Against measurements of liquid metals on crystals with a gap, this method's works of separation did worse than predicting no change. They are those of ideal, clean faces, and can be many times the measured ones, above all on diamond, SiC and nitrides. Our DFT code often warns that a k-mesh, which is shifted off Γ, lacks the crystal's symmetry. For 107 bulk crystals with that warning, the HSE06 gaps were within 0.1 eV of VASP's. Its effect on the slabs is untested.", "warnings": ["The interface has rearranged, moving an atom of F in SnF₃ by 4.9 Å. The work includes that, and another search could end elsewhere."]}, "run_times": ["structure search with the learned potential PET-MAD and D3 (96 atoms): 296 s on 16 vCPUs (AMD EPYC).", "r²SCAN+rVV10 potentials and edges of a bulk crystal in our DFT code (8 atoms): 5 s on 16 vCPUs (AMD EPYC).", "HSE06 band edges of a bulk crystal in our DFT code (8 atoms): 7 s on 16 vCPUs (AMD EPYC).", "r²SCAN+rVV10 relaxation of a slab in our DFT code, 3 runs (40 to 96 atoms): 45 to 318 s each on 16 vCPUs (AMD EPYC).", "r²SCAN+rVV10 single point of a slab in our DFT code, 3 runs (40 to 96 atoms): 19 to 220 s each on 16 vCPUs (AMD EPYC)."]}